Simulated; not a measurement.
{"material": "amorphous Si₄₉Ta₄₁Y₁₀ oxide", "family": "silicate, aluminate and oxynitride glasses", "design": {"Al": 0, "Mg": 0, "Sr": 0, "La": 0, "Y": 10, "Sc": 0, "Ta": 41, "Ti": 0, "nitrogen": 0}, "nominal_atomic_percent": {"Si": 15.53, "Ta": 12.99, "Y": 3.17, "O": 68.3}, "method": "One small cell of this glass, which a learned potential quenched from the melt. r²SCAN in the DFT code relaxed the atoms without spin, in a cell whose volume the potential had set, and HSE06 was run on the result. A gap lies between a cell's highest filled and lowest empty levels at Γ, so tail and defect states count. The formation energy is from the elements' crystals and O₂ and N₂ molecules, with no correction. The quench is many orders of magnitude faster than any real melt's, and the glass has no hydrogen or pores, so a deposited film may be denser or lighter. This composition may crystallise or unmix when it is really melted.", "check_against_measurements": "None of these values has been checked against measurements.", "atoms_in_the_cell": {"O": 56, "Si": 12, "Ta": 11, "Y": 3}, "shows_crystalline_order": false, "formation_energy_ev_per_atom": -3.011, "r2scan_gap_ev": 4.052, "hse06_gap_ev": 5.178, "relaxation": {"converged": true, "steps": 14, "energy_change_ev": -0.279, "largest_force_left_ev_per_angstrom": 0.031}, "structure_from_the_learned_potential": {"cubic_cell_side_angstrom": 10.797, "positions_angstrom": {"O": [[5.804, 2.713, 7.417], [0.38, 2.904, 1.131], [7.993, 0.45, 7.847], [0.69, 8.308, 1.778], [3.711, 8.736, 2.481], [4.539, 10.294, 9.478], [5.841, 1.622, 10.269], [10.251, 10.567, 6.459], [5.361, 7.949, 0.497], [4.453, 0.139, 1.279], [3.061, 7.036, 8.095], [1.769, 2.113, 5.567], [10.646, 3.418, 6.837], [8.385, 7.387, 9.807], [4.239, 6.138, 2.101], [6.735, 10.029, 10.696], [6.716, 1.437, 2.032], [7.299, 4.72, 7.259], [7.425, 6.752, 1.618], [10.064, 5.192, 2.24], [7.542, 2.015, 4.594], [4.606, 4.975, 6.835], [6.901, 9.483, 2.588], [9.098, 6.528, 7.213], [3.887, 4.356, 9.169], [1.389, 5.78, 1.161], [7.607, 4.071, 2.147], [1.882, 9.794, 6.079], [5.166, 4.32, 3.831], [9.187, 0.102, 2.899], [0.283, 7.574, 10.169], [3.591, 0.244, 3.776], [1.982, 4.754, 6.063], [8.203, 5.371, 4.751], [6.594, 10.346, 5.045], [5.145, 3.742, 1.237], [1.339, 4.529, 8.659], [0.501, 10.094, 3.983], [10.559, 0.478, 0.546], [9.116, 7.397, 3.576], [2.847, 7.658, 0.271], [9.76, 9.423, 8.811], [9.553, 4.61, 9.076], [10.565, 8.086, 5.617], [0.49, 3.852, 4.115], [8.263, 8.999, 6.62], [8.676, 2.355, 0.293], [6.152, 6.317, 8.799], [4.122, 0.754, 6.596], [6.948, 4.12, 9.885], [9.207, 9.001, 0.705], [2.838, 3.983, 2.544], [5.691, 9.147, 7.253], [6.867, 7.638, 5.286], [1.882, 10.673, 1.857], [10.731, 2.345, 9.375]], "Si": [[4.055, 7.559, 1.404], [10.24, 2.001, 0.101], [4.396, 4.531, 2.454], [0.349, 9.572, 5.506], [6.691, 9.075, 6.011], [10.764, 3.699, 8.466], [1.271, 7.292, 0.645], [0.975, 3.557, 5.64], [9.671, 8.374, 10.029], [5.344, 0.135, 10.742], [3.377, 10.335, 2.312], [9.088, 10.162, 7.518]], "Ta": [[8.408, 5.661, 2.826], [5.625, 4.287, 8.426], [7.456, 0.519, 3.498], [0.977, 4.242, 2.254], [7.25, 8.581, 1.074], [2.786, 0.537, 5.457], [8.119, 5.768, 8.638], [2.881, 5.265, 7.716], [6.867, 2.927, 0.759], [8.787, 7.216, 5.448], [0.034, 10.092, 2.052]], "Y": [[4.738, 8.084, 8.99], [5.855, 0.634, 7.961], [6.519, 3.792, 5.362]]}}, "structure_relaxed_by_dft": {"cubic_cell_side_angstrom": 10.797, "positions_angstrom": {"O": [[5.778, 2.74, 7.432], [0.413, 2.92, 1.2], [7.968, 0.425, 7.831], [0.672, 8.332, 1.829], [3.713, 8.684, 2.49], [4.56, 10.264, 9.434], [5.84, 1.576, 10.264], [10.243, 10.593, 6.44], [5.348, 7.952, 0.468], [4.449, 0.065, 1.242], [3.048, 7.051, 8.083], [1.744, 2.063, 5.491], [10.711, 3.357, 6.887], [8.433, 7.392, 9.75], [4.25, 6.103, 2.053], [6.738, 9.999, 10.686], [6.708, 1.361, 2.029], [7.339, 4.667, 7.291], [7.413, 6.699, 1.522], [10.003, 5.195, 2.213], [7.534, 2.054, 4.557], [4.65, 5.031, 6.881], [6.963, 9.414, 2.578], [9.131, 6.525, 7.128], [3.914, 4.45, 9.221], [1.363, 5.821, 1.224], [7.528, 4.028, 2.2], [1.877, 9.777, 6.127], [5.116, 4.354, 3.879], [9.21, 0.068, 2.994], [0.298, 7.618, 10.19], [3.624, 0.185, 3.757], [2.054, 4.676, 6.104], [8.153, 5.4, 4.714], [6.574, 10.377, 5.019], [5.111, 3.657, 1.315], [1.354, 4.556, 8.692], [0.621, 10.206, 4.017], [10.542, 0.512, 0.634], [9.022, 7.418, 3.507], [2.827, 7.66, 0.287], [9.761, 9.446, 8.786], [9.564, 4.605, 9.063], [10.524, 8.129, 5.516], [0.471, 3.905, 4.171], [8.267, 9.006, 6.546], [8.688, 2.4, 0.376], [6.23, 6.311, 8.78], [4.101, 0.748, 6.517], [6.874, 4.084, 9.981], [9.213, 9.016, 0.694], [2.797, 4.002, 2.57], [5.701, 9.17, 7.233], [6.833, 7.664, 5.228], [1.902, 10.647, 1.832], [10.756, 2.355, 9.446]], "Si": [[4.066, 7.537, 1.385], [10.239, 2.044, 0.169], [4.366, 4.515, 2.485], [0.355, 9.601, 5.512], [6.676, 9.09, 5.974], [0.007, 3.698, 8.505], [1.259, 7.329, 0.677], [1.009, 3.527, 5.667], [9.679, 8.4, 10.012], [5.348, 0.084, 10.712], [3.402, 10.276, 2.305], [9.076, 10.165, 7.487]], "Ta": [[8.336, 5.631, 2.771], [5.641, 4.309, 8.471], [7.475, 0.547, 3.52], [0.942, 4.291, 2.318], [7.271, 8.566, 1.054], [2.76, 0.491, 5.405], [8.198, 5.8, 8.539], [2.918, 5.265, 7.745], [6.814, 2.908, 0.766], [8.744, 7.268, 5.342], [0.069, 10.124, 2.108]], "Y": [[4.769, 8.054, 8.943], [5.834, 0.652, 7.934], [6.49, 3.829, 5.393]]}}, "run_times": ["a learned potential's quench at 7 K/ps in LAMMPS, 4 melts to a run, 4 runs (397 to 404 atoms): 2,840 to 3,066 s each on 4 vCPUs (AMD EPYC, Intel Xeon).", "a learned potential's quench of 6 small cells in LAMMPS (79 atoms): 186 s on 4 vCPUs (AMD EPYC).", "r²SCAN relaxation, 6 runs (79 to 82 atoms): 39 to 123 s each on 16 vCPUs (AMD EPYC, Intel Xeon).", "r²SCAN single point, 6 runs (79 to 82 atoms): 6 to 15 s each on 16 vCPUs (AMD EPYC, Intel Xeon).", "HSE06 single point, 6 runs (79 to 82 atoms): 33 to 44 s each on 16 vCPUs (Intel Xeon)."]}